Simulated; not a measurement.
{"material": "Pm-3m Mg₃NF₃(100) on F-43m AlSb(110)", "family": "junctions of semiconductors and insulators", "design": {"substrate": "AlSb", "film": "Mg3NF3", "fit": 1}, "method": "One abrupt interface between two stoichiometric slabs in vacuum, at 0 K, with the film strained to the substrate. Indices are on the axes of each space group's standard setting. Each crystal was relaxed beforehand in r²SCAN+rVV10 in VASP. The learned potential PET-MAD ranked its faces and endings, and with D3 chose the arrangement, and but for magnetic metals and some other magnets set the film's thinning and inner displacements and each slab's far face, which DFT holds as they are. r²SCAN+rVV10 in our DFT code (PAW, 480 eV, dipole correction) relaxed up to 6 Å on each side of the interface, and the same atoms of each slab alone, for up to three pairs of endings. The values are those of the pair with the highest work of separation less the cost of its two cuts, which is the potential's less what the bare slabs gain in DFT. Band edges are those of the unstrained bulk crystals in HSE06, plus any spin–orbit shift from r²SCAN in VASP, lined up by the atoms' potentials in each slab's middle, and followed to the interface along any field there.", "check_against_measurements": {"summary": "The valence offsets were compared with published measurements on 103 pairs, whatever face was measured, and the conduction offsets on 40, many of them derived from measured gaps. They were 0.91 and 0.93 eV off (root mean square). Half of the valence offsets were within 0.38 eV, but 19 missed by over 1 eV, and the worst by 3.9 eV. Sorted afterwards, those with a face that is said to be made neutral by a partly filled plane, or with a warning of a field, did no better than predicting no change, and those with a gap of over 6 eV were about 1.2 eV off. The work and the dipole are unchecked. About a fifth of the library was added after this comparison: most of its magnets, ordered alloys and semimetals, every crystal of over 24 atoms, and those with Pr, Nd or a noble gas.", "properties": {"valence offset": {"bar": "missed, with a mean error in a change of 0.92 eV, against a bar of 0.35 and 1.76 for predicting no change", "least_change_taken_as_resolved": "0.95 eV"}, "conduction offset": {"bar": "missed, with a mean error in a change of 0.70 eV, against a bar of 0.35 and 1.42 for predicting no change", "least_change_taken_as_resolved": "0.95 eV"}}}, "known_limit": "Our DFT code often warns that a k-mesh, which is shifted off Γ, lacks the crystal's symmetry. For 107 bulk crystals with that warning, the HSE06 gaps were within 0.1 eV of VASP's. Its effect on the slabs is untested.", "warnings": ["Nothing tests how far the two crystals would react in time, or whether this interface could be grown. Other faces, endings or oxygen contents can give very different values."], "substrate": {"formula": "AlSb", "space_group": "F-43m", "lattice_lengths_A": [6.165, 6.165, 6.165], "face": "(110)", "cells_in_the_ending": 1, "outer_planes_before_relaxing": "AlSb, AlSb at 2.2 Å", "on_the_relaxed_bare_face": "each element's outermost atom lies at a depth of 0.0 Å for Sb and 0.8 Å for Al", "hse06_gap_eV": 1.55, "r2scan_rvv10_gap_without_spin_orbit_coupling_eV": 1.45, "spin_orbit_coupling_included": true, "bare_ionisation_energy_eV": 5.07, "bare_electron_affinity_eV": 3.52}, "film": {"formula": "Mg3NF3", "space_group": "Pm-3m", "lattice_lengths_A": [4.181, 4.181, 4.181], "face": "(100)", "cells_in_the_ending": 1, "outer_planes_before_relaxing": "Mg₂NF, MgF₂ at 2.1 Å", "on_the_relaxed_bare_face": "each element's outermost atom lies at a depth of 0.0 Å for F, 0.1 Å for Mg and 0.2 Å for N", "note": "The lattice lengths are the unstrained crystal's, and the bare levels the strained film's.", "hse06_gap_eV": 5.48, "r2scan_rvv10_gap_without_spin_orbit_coupling_eV": 4.52, "spin_orbit_coupling_included": false, "bare_ionisation_energy_eV": 6.08, "bare_electron_affinity_eV": 0.6}, "fit": "3 cells of Mg₃NF₃(100) on 2 of AlSb(110), with [010] along [1-10], in 53.8 Å² and 149 atoms; the film is strained by +4.3% and −1.7% in the plane and −0.3% along its normal", "values": {"valence_offset_eV": -3.03, "conduction_offset_eV": 0.9, "work_of_separation_J_per_m2": 0.76, "shortest_distance_across_A": 1.96, "interface_dipole_eV": -2.02, "alignment": "straddling (type I), with the lower conduction edge in AlSb and the higher valence edge in AlSb"}, "standard_errors": {}, "definitions": {"valence_offset_eV": "The film's valence edge less the substrate's.", "conduction_offset_eV": "The film's conduction edge less the substrate's.", "work_of_separation_J_per_m2": "The energy to part the interface into two relaxed slabs, with the film still strained.", "shortest_distance_across_A": "The shortest distance between an atom of the substrate and one of the film.", "interface_dipole_eV": "How far joining raises the film's levels against the substrate's, from where a common vacuum level puts them."}, "search": ["the learned potential PET-MAD, with D3's dispersion, relaxed 32 placings of 2 pairs of endings, and has a work of separation of 0.79 J/m² for this one", "AlSb ends, before relaxing and in one cell of its face, in AlSb, AlSb at 2.2 Å", "Mg₃NF₃ ends, before relaxing and in one cell of its face, in Mg₂NF, MgF₂ at 2.1 Å"], "other_endings": ["in the same DFT with Mg₃NF₃ ending in MgF₂, Mg₂NF at 2.1 Å, which ranks 0.29 J/m² behind: valence offset −2.06 eV, conduction offset +1.87 eV, dipole −1.82 eV and work of separation 0.47 J/m², with a bare ionisation energy of 5.31 eV for Mg₃NF₃ and F–Al nearest across (its joined cell's furthest atom, of F, moved 2.65 Å; less sure, for a rearranged joined cell and the start of a reaction or of mixing)"], "bonding": "shortest distance across 1.96 Å (N–Al, the film's atom first); contacts within 1.17 times their covalent radii and 0.7 Å of both atoms' shortest: N–Al 3.7 per nm² at 1.96–2.00 Å, Mg–Sb 3.7 per nm² at 2.95–2.99 Å", "structure": {"cell_A": [[4.359, 0.0, 0.0], [0.0, 12.33, 0.0], [0.0, 0.0, 57.6]], "symbols": "Al Sb Al Sb Al Sb Al Sb Al Sb Al Sb Al Sb Al Sb Al Sb Al Sb Al Sb Al Sb Al Sb Al Sb Al Sb Al Sb Al Sb Al Sb Al Sb Al Sb Al Sb Al Sb Mg F F Mg Mg N F Mg F F Mg Mg N F Mg F F Mg Mg N F Mg F F Mg Mg N F Mg F F Mg Mg N F Mg F F Mg Mg N F Mg F F Mg Mg N F Mg F F Mg Mg N F Mg F F Mg Mg N F Mg F F Mg Mg N F Mg F F Mg Mg N F Mg F F Mg Mg N F Mg F F Mg Mg N F Mg F F Mg Mg N F Mg F F Mg Mg N F", "substrate_atoms": 44, "positions_from_the_learned_potential_A": [[4.35, 0.49, 8.04], [2.18, 1.73, 7.23], [2.18, 3.06, 9.55], [0.0, 4.61, 9.69], [4.36, 0.02, 11.85], [2.18, 1.57, 11.81], [2.18, 3.08, 14.01], [0.0, 4.62, 14.01], [0.0, 0.0, 16.19], [2.18, 1.54, 16.19], [2.18, 3.08, 18.37], [0.0, 4.62, 18.37], [0.0, 0.0, 20.55], [2.18, 1.54, 20.55], [2.18, 3.08, 22.73], [0.0, 4.62, 22.73], [4.36, 0.14, 24.85], [2.18, 1.68, 24.95], [2.17, 3.01, 27.3], [4.35, 4.64, 27.49], [4.35, 11.78, 29.3], [2.17, 1.1, 29.1], [4.35, 6.65, 8.04], [2.18, 7.9, 7.23], [2.18, 9.22, 9.55], [0.0, 10.77, 9.69], [4.36, 6.19, 11.85], [2.18, 7.74, 11.81], [2.18, 9.25, 14.01], [0.0, 10.79, 14.01], [0.0, 6.17, 16.19], [2.18, 7.71, 16.19], [2.18, 9.25, 18.37], [0.0, 10.79, 18.37], [0.0, 6.17, 20.55], [2.18, 7.71, 20.55], [2.18, 9.25, 22.73], [0.0, 10.79, 22.73], [4.36, 5.97, 25.07], [2.18, 7.48, 24.72], [2.16, 9.3, 26.57], [4.35, 10.74, 26.83], [4.34, 6.83, 29.38], [2.17, 8.23, 28.88], [4.34, 6.96, 50.27], [4.34, 9.02, 50.37], [2.16, 6.96, 50.3], [2.16, 6.96, 48.25], [4.34, 9.02, 48.26], [4.34, 6.96, 48.23], [2.17, 9.02, 48.21], [4.35, 6.96, 46.15], [4.34, 9.02, 46.15], [2.16, 6.96, 46.14], [2.17, 6.96, 44.06], [4.35, 9.02, 44.06], [4.35, 6.96, 44.06], [2.17, 9.02, 44.06], [4.35, 6.96, 41.98], [4.35, 9.02, 41.98], [2.17, 6.96, 41.98], [2.17, 6.96, 39.89], [4.35, 9.02, 39.89], [4.35, 6.96, 39.89], [2.17, 9.02, 39.89], [4.35, 6.96, 37.81], [4.35, 9.02, 37.81], [2.17, 6.96, 37.81], [2.17, 6.96, 35.73], [4.35, 9.02, 35.74], [4.35, 6.98, 35.7], [2.17, 9.01, 35.7], [4.34, 6.99, 33.61], [4.34, 9.02, 33.46], [2.17, 6.94, 33.56], [2.16, 6.96, 31.52], [4.35, 9.04, 31.29], [4.35, 6.88, 31.35], [2.17, 9.07, 31.84], [4.34, 2.85, 50.27], [4.34, 4.91, 50.37], [2.16, 2.85, 50.3], [2.16, 2.85, 48.25], [4.34, 4.91, 48.26], [4.34, 2.85, 48.23], [2.17, 4.91, 48.21], [4.35, 2.85, 46.15], [4.34, 4.91, 46.15], [2.16, 2.85, 46.14], [2.17, 2.85, 44.06], [4.35, 4.91, 44.06], [4.35, 2.85, 44.06], [2.17, 4.91, 44.06], [4.35, 2.85, 41.98], [4.35, 4.91, 41.98], [2.17, 2.85, 41.98], [2.17, 2.85, 39.89], [4.35, 4.91, 39.89], [4.35, 2.85, 39.89], [2.17, 4.91, 39.89], [4.35, 2.85, 37.81], [4.35, 4.91, 37.81], [2.17, 2.85, 37.81], [2.17, 2.86, 35.74], [4.35, 4.92, 35.73], [4.35, 2.86, 35.74], [2.17, 4.93, 35.74], [4.34, 2.87, 33.7], [4.34, 4.99, 33.63], [2.17, 2.94, 33.72], [2.16, 2.79, 31.56], [4.34, 4.81, 31.56], [4.35, 2.87, 31.69], [2.17, 4.93, 31.43], [4.34, 11.07, 50.27], [4.34, 0.8, 50.37], [2.16, 11.07, 50.3], [2.16, 11.07, 48.25], [4.34, 0.8, 48.26], [4.34, 11.07, 48.23], [2.17, 0.8, 48.21], [4.35, 11.07, 46.15], [4.34, 0.8, 46.15], [2.16, 11.07, 46.14], [2.17, 11.07, 44.06], [4.35, 0.8, 44.06], [4.35, 11.07, 44.06], [2.17, 0.8, 44.06], [4.35, 11.07, 41.98], [4.35, 0.8, 41.98], [2.17, 11.07, 41.98], [2.17, 11.07, 39.89], [4.35, 0.8, 39.89], [4.35, 11.07, 39.89], [2.17, 0.8, 39.89], [4.35, 11.07, 37.81], [4.35, 0.8, 37.81], [2.17, 11.07, 37.81], [2.17, 11.07, 35.72], [4.35, 0.79, 35.72], [4.35, 11.05, 35.71], [2.17, 0.78, 35.72], [4.35, 11.04, 33.64], [4.34, 0.7, 33.66], [2.16, 10.99, 33.6], [2.17, 11.12, 31.48], [4.35, 0.9, 31.62], [4.35, 11.13, 31.18], [2.16, 0.7, 32.09]], "relaxed_positions_A": [[4.35, 0.49, 8.04], [2.18, 1.73, 7.23], [2.18, 3.06, 9.55], [0.0, 4.61, 9.69], [4.36, 0.02, 11.85], [2.18, 1.57, 11.81], [2.18, 3.08, 14.01], [0.0, 4.62, 14.01], [0.0, 0.0, 16.19], [2.18, 1.54, 16.19], [2.18, 3.08, 18.37], [0.0, 4.62, 18.37], [0.0, 0.0, 20.55], [2.18, 1.54, 20.55], [2.18, 3.08, 22.73], [0.0, 4.62, 22.73], [4.36, 0.15, 24.86], [2.18, 1.69, 24.95], [2.17, 3.03, 27.3], [4.35, 4.66, 27.54], [4.35, 11.74, 29.32], [2.17, 1.06, 29.11], [4.35, 6.65, 8.04], [2.18, 7.9, 7.23], [2.18, 9.22, 9.55], [0.0, 10.77, 9.69], [4.36, 6.19, 11.85], [2.18, 7.74, 11.81], [2.18, 9.25, 14.01], [0.0, 10.79, 14.01], [0.0, 6.17, 16.19], [2.18, 7.71, 16.19], [2.18, 9.25, 18.37], [0.0, 10.79, 18.37], [0.0, 6.17, 20.55], [2.18, 7.71, 20.55], [2.18, 9.25, 22.73], [0.0, 10.79, 22.73], [4.36, 5.98, 25.06], [2.18, 7.48, 24.73], [2.17, 9.31, 26.54], [4.35, 10.74, 26.85], [4.35, 6.84, 29.42], [2.17, 8.28, 28.91], [4.34, 6.96, 50.28], [4.34, 9.02, 50.38], [2.16, 6.96, 50.31], [2.16, 6.96, 48.26], [4.34, 9.01, 48.26], [4.34, 6.96, 48.24], [2.17, 9.01, 48.22], [4.35, 6.96, 46.16], [4.34, 9.01, 46.16], [2.16, 6.96, 46.15], [2.17, 6.96, 44.07], [4.35, 9.02, 44.07], [4.35, 6.96, 44.07], [2.17, 9.02, 44.07], [4.35, 6.96, 41.99], [4.35, 9.02, 41.99], [2.17, 6.96, 41.99], [2.17, 6.96, 39.9], [4.35, 9.02, 39.9], [4.35, 6.96, 39.9], [2.17, 9.02, 39.9], [4.35, 6.96, 37.82], [4.35, 9.02, 37.82], [2.17, 6.96, 37.82], [2.17, 6.96, 35.72], [4.35, 9.01, 35.73], [4.35, 6.98, 35.71], [2.17, 9.01, 35.71], [4.35, 6.98, 33.61], [4.35, 9.02, 33.49], [2.17, 6.93, 33.58], [2.17, 6.95, 31.54], [4.35, 9.04, 31.31], [4.35, 6.88, 31.37], [2.17, 9.04, 31.85], [4.34, 2.85, 50.28], [4.34, 4.9, 50.38], [2.16, 2.85, 50.31], [2.16, 2.85, 48.26], [4.34, 4.9, 48.26], [4.34, 2.85, 48.24], [2.17, 4.9, 48.22], [4.35, 2.85, 46.16], [4.34, 4.9, 46.16], [2.16, 2.85, 46.15], [2.17, 2.85, 44.07], [4.35, 4.91, 44.07], [4.35, 2.85, 44.07], [2.17, 4.91, 44.07], [4.35, 2.85, 41.99], [4.35, 4.91, 41.99], [2.17, 2.85, 41.99], [2.17, 2.85, 39.9], [4.35, 4.91, 39.9], [4.35, 2.85, 39.9], [2.17, 4.91, 39.9], [4.35, 2.85, 37.82], [4.35, 4.91, 37.82], [2.17, 2.85, 37.82], [2.17, 2.85, 35.75], [4.35, 4.91, 35.73], [4.35, 2.85, 35.76], [2.17, 4.93, 35.76], [4.35, 2.87, 33.7], [4.35, 4.99, 33.65], [2.17, 2.93, 33.74], [2.17, 2.78, 31.55], [4.35, 4.8, 31.55], [4.35, 2.87, 31.71], [2.17, 4.93, 31.43], [4.34, 11.07, 50.28], [4.34, 0.79, 50.38], [2.16, 11.07, 50.31], [2.16, 11.07, 48.26], [4.34, 0.79, 48.26], [4.34, 11.07, 48.24], [2.17, 0.79, 48.22], [4.35, 11.07, 46.16], [4.34, 0.79, 46.16], [2.16, 11.07, 46.15], [2.17, 11.07, 44.07], [4.35, 0.8, 44.07], [4.35, 11.07, 44.07], [2.17, 0.8, 44.07], [4.35, 11.07, 41.99], [4.35, 0.8, 41.99], [2.17, 11.07, 41.99], [2.17, 11.07, 39.9], [4.35, 0.8, 39.9], [4.35, 11.07, 39.9], [2.17, 0.8, 39.9], [4.35, 11.07, 37.82], [4.35, 0.8, 37.82], [2.17, 11.07, 37.82], [2.17, 11.06, 35.72], [4.35, 0.79, 35.72], [4.35, 11.05, 35.72], [2.17, 0.78, 35.74], [4.35, 11.04, 33.63], [4.35, 0.71, 33.67], [2.17, 10.98, 33.62], [2.17, 11.11, 31.5], [4.35, 0.91, 31.59], [4.35, 11.13, 31.22], [2.17, 0.7, 32.1]], "largest_force_eV_per_A": 0.01}, "run_times": ["structure search with the learned potential PET-MAD and D3 (149 atoms): 179 s on 16 vCPUs (Intel Xeon).", "r²SCAN+rVV10 potentials and edges of a bulk crystal in our DFT code, 2 runs (2 to 7 atoms): 8 to 17 s each on 16 vCPUs (AMD EPYC, Intel Xeon).", "HSE06 band edges of a bulk crystal in our DFT code, 2 runs (2 to 7 atoms): 4 to 15 s each on 16 vCPUs (AMD EPYC, Intel Xeon).", "r²SCAN+rVV10 relaxation of a slab in our DFT code, 5 runs (44 to 149 atoms): 28 to 672 s each on 16 vCPUs (AMD EPYC, Intel Xeon).", "r²SCAN+rVV10 single point of a slab in our DFT code, 5 runs (44 to 149 atoms): 25 to 189 s each on 16 vCPUs (Intel Xeon)."]}